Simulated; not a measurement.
{"formula": "CaY2Se4", "space_group": "Pnma", "property": "band gap", "method": {"name": "HSE06, without phonons or spin–orbit coupling, but for the values that name the coupling", "program": "dft", "known_error": "In our tests on 150 semiconductors to which it gave 1 to 4 eV, HSE06 missed the measured gap by 0.3 eV on average, and was up to about 1 eV too narrow in ionic ones."}, "notes": ["In our tests on 16 gaps under 4 eV, HSE06 with the coupling was 0.2 eV narrower than measured on average, and it can be 1 eV narrower in an ionic crystal."], "caution": "The crystal's structure or ground state is in some doubt; see the notes after the results.", "structure": {"cell": {"a": 13.46, "b": 4.038, "c": 13.689}, "sites": [["Ca", "4c", 0.13, 0.25, 0.0837], ["Y", "4c", 0.3525, 0.25, 0.2993], ["Y", "4c", 0.3924, 0.25, 0.9187], ["Se", "4c", 0.029, 0.25, 0.8844], ["Se", "4c", 0.2436, 0.25, 0.4779], ["Se", "4c", 0.2844, 0.25, 0.7374], ["Se", "4c", 0.4652, 0.25, 0.1195]], "relaxed_in": "r²SCAN+rVV10", "starting_structure": "a guess, made by putting other elements into another crystal's structure, and relaxing or resizing it with learned potentials"}, "values": {"band_gap_eV": 1.94, "gap_type": "direct", "valence_top_at": "Γ", "conduction_bottom_at": "Γ", "least_direct_gap_eV": 1.94, "band_gap_with_spin_orbit_eV": 1.87}, "ground_state": {"method": "r²SCAN+rVV10", "program": "dft", "energy_above_hull_meV_per_atom": 0, "band_gap_eV": 1.51, "magnetic_order": "none"}, "notes_on_the_results": {"notes": ["The gap with spin–orbit coupling is HSE06's, less the 0.07 eV that the coupling takes from the gap in r²SCAN on this structure.", "The remaining notes are on the crystal's structure and ground state.", "Only estimates put some other structures of this formula higher, so one may still be lower. They rest partly on stored DFT results in the DFT code's r²SCAN, shifted by a fit to the scale of the DFT code's r²SCAN+rVV10, and partly on a structure that a learned potential relaxed, and DFT didn't."]}, "run_times": {"this_property": ["HSE06 single point with band energies (28 atoms, 12 k-points, bands at 2 k-points): 59 s on 32 vCPUs (Intel Xeon).", "r²SCAN single point (28 atoms, 12 k-points): 40 s on 4 vCPUs (Intel Xeon).", "r²SCAN single point (28 atoms, 48 k-points): 11 s on 16 vCPUs (AMD EPYC).", "r²SCAN single point with band energies (28 atoms, 12 k-points, bands at 72 k-points): 53 s on 16 vCPUs (Intel Xeon).", "r²SCAN single point with band energies (28 atoms, 12 k-points, bands at 7 k-points): 78 s on 4 vCPUs (Intel Xeon).", "r²SCAN+SOC single point with band energies (28 atoms, 12 k-points, with a search for the band edges over many further k-points): 2.5 min on 16 vCPUs (Intel Xeon).", "Together these used 96 vCPU-minutes.", "Of these, the runs added for a study of the band edges with spin–orbit coupling (methods run: r²SCAN, r²SCAN+SOC) used 64 vCPU-minutes.", "A calculation may also rest on runs that weren't added for it."]}}